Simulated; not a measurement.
{"material": "Fd-3m TiW(111) [bcc (111)] on R-3m GeSb₂Te₄(0001)", "family": "metals on semiconductors and insulators", "design": {"substrate": "GeSb2Te4", "film": "TiW", "fit": 1}, "method": "One abrupt interface between two stoichiometric slabs in vacuum, at 0 K, with the film strained to the substrate. Indices are on the axes of each space group's standard setting. Each crystal was relaxed beforehand in r²SCAN+rVV10 in VASP. The learned potential PET-MAD ranked its faces and endings, and with D3 chose the arrangement, and but for magnetic metals and some other magnets set the film's thinning and inner displacements and each slab's far face, which DFT holds as they are. r²SCAN+rVV10 in our DFT code (PAW, 480 eV, dipole correction) relaxed up to 6 Å on each side of the interface, and the same atoms of each slab alone, for up to three pairs of endings. The values are those of the pair with the highest work of separation less the cost of its two cuts, which is the potential's less what the bare slabs gain in DFT. Band edges are those of the unstrained bulk crystals in HSE06, plus any spin–orbit shift, lined up by the atoms' potentials in each slab's middle, and followed to the interface along any field there. The spin–orbit shifts of GeSb₂Te₄ are HSE06's own, on that build. They're how far the whole zone's edges move, against the mean potential, when the coupling is turned on.", "check_against_measurements": {"summary": "The barriers were compared with published measurements on 249 pairs, whatever face was measured and with a pair's two barriers related by its measured gap, and were 0.45 eV off for electrons and 0.53 for holes (root mean square), with the largest misses on wide gaps. Their differences between two substrates under one metal beat predicting none, though for electrons only narrowly without the gaps of over 5 eV, but those between two metals on one substrate didn't: they were 0.44 eV off against 0.38, though 70% of those measured at 0.2 eV or more had the right sign. The works were compared with those of 62 pairs, mostly from liquid drops on ceramics or glass and then raised by 28% (the median by which the solid metals' calculated surface energies exceed their liquids' measured surface tensions), and were 0.76 J/m² too high on average, most of all on nitrides, SiC and diamond, and their differences were worse than predicting none (1.04 against 0.54 J/m²). The dipole is unchecked. Where two metals' barriers were calculated to differ by 0.65 eV or more, the measured difference was typically a third of that, so a ranking of metals is the calculation's, and may not hold in real contacts. The 25 electron barriers that were calculated at 0.6 eV or less, with 1.5 eV or more for holes, were 0.5 eV too low on average. About a fifth of the library was added after this comparison: most of its magnets, ordered alloys and semimetals, every crystal of over 24 atoms, and those with Pr, Nd or a noble gas. Eleven electron barriers with those metals, seven of them Cr's, were then 0.77 eV off, or 0.43 without Cr on BN, which was 2.2 eV too low. Three more were stopped unfinished.", "properties": {"electron barrier": {"bar": "missed, with an error in a change of substrate of 0.63 eV, against a bar of 0.40 and 1.31 for predicting no change", "least_change_taken_as_resolved": "0.65 eV"}, "hole barrier": {"bar": "missed, with an error in a change of substrate of 0.80 eV, against a bar of 0.40 and 1.71 for predicting no change", "least_change_taken_as_resolved": "0.8 eV"}}, "failed": {"a barrier's change between two metals on one substrate": "an error of 0.44 eV, against a bar of 0.40 and 0.38 for predicting no change", "work of separation": "an error in a change of 1.04 J/m², against a bar of 0.45 and 0.54 for predicting no change"}}, "known_limit": "Against measurements of liquid metals on crystals with a gap, this method's works of separation did worse than predicting no change. They are those of ideal, clean faces, and can be many times the measured ones, above all on diamond, SiC and nitrides. Our DFT code often warns that a k-mesh, which is shifted off Γ, lacks the crystal's symmetry. For 107 bulk crystals with that warning, the HSE06 gaps were within 0.1 eV of VASP's. Its effect on the slabs is untested.", "warnings": ["Under this face, TiW's ordered cell has planes with unlike shares of Ti and W, where a random alloy's are alike. So its bare levels and the values belong to this ordering and ending, and needn't be the alloy's.", "GeSb₂Te₄ is a small ordered cell, which stands for a crystal whose mixed atoms are usually disordered. Its gap and band edges may differ from a random one's by a few tenths of an eV.", "TiW is a small ordered cell, which stands for a crystal whose mixed atoms are usually disordered.", "Nothing tests how far the two crystals would react in time, or whether this interface could be grown. Other faces, endings or oxygen contents can give very different values."], "caution": "Some of these results are doubtful; see the notes after them.", "substrate": {"formula": "GeSb2Te4", "space_group": "R-3m", "lattice_lengths_A": [4.26, 4.26, 41.25], "face": "(0001)", "cells_in_the_ending": 1, "outer_planes_before_relaxing": "Te, Sb at 1.7 Å", "on_the_relaxed_bare_face": "each element's outermost atom lies at a depth of 0.0 Å for Te, 1.7 Å for Sb and 5.4 Å for Ge", "hse06_gap_eV": 0.12, "r2scan_rvv10_gap_without_spin_orbit_coupling_eV": 0.31, "spin_orbit_coupling_included": true, "bare_ionisation_energy_eV": 4.6, "bare_electron_affinity_eV": 4.48}, "film": {"formula": "TiW", "space_group": "Fd-3m", "lattice_lengths_A": [6.341, 6.341, 6.341], "face": "(111)", "cells_in_the_ending": 1, "outer_planes_before_relaxing": "Ti, W at 0.9 Å, W at 1.8 Å, Ti at 2.7 Å", "on_the_relaxed_bare_face": "each element's outermost atom lies at a depth of 0.0 Å for Ti and 1.1 Å for W", "note": "The lattice lengths are the unstrained crystal's, and the bare levels the strained film's.", "bare_work_function_eV": 3.32}, "fit": "1 cell of TiW(111) on 1 of GeSb₂Te₄(0001), with [1-10] along [1-210], in 15.7 Å² and 30 atoms; the film is strained by −5.0% and −5.0% in the plane and +5.7% along its normal", "values": {"electron_barrier_eV": null, "hole_barrier_eV": null, "work_of_separation_J_per_m2": 1.93, "shortest_distance_across_A": 2.75, "interface_dipole_eV": null}, "standard_errors": {"electron_barrier_eV": null, "hole_barrier_eV": null, "interface_dipole_eV": null}, "definitions": {"electron_barrier_eV": "The substrate's conduction edge less the Fermi level.", "hole_barrier_eV": "The Fermi level less the substrate's valence edge.", "work_of_separation_J_per_m2": "The energy to part the interface into two relaxed slabs, with the film still strained.", "shortest_distance_across_A": "The shortest distance between an atom of the substrate and one of the film.", "interface_dipole_eV": "How far joining raises the film's levels against the substrate's, from where a common vacuum level puts them.", "standard_errors": "Rough allowances for tied endings, a field in a slab, charge in r²SCAN's bands or a semimetal's gap on the k-mesh. They aren't statistical, and leave out the method's own error."}, "search": ["the learned potential PET-MAD, with D3's dispersion, relaxed 48 placings of 3 pairs of endings, and has a work of separation of 2.52 J/m² for this one", "GeSb₂Te₄ ends, before relaxing and in one cell of its face, in Te, Sb at 1.7 Å", "TiW ends, before relaxing and in one cell of its face, in Ti, W at 0.9 Å, W at 1.8 Å, Ti at 2.7 Å", "TiW's indices are on its ordered cell's axes, and its (111) is the (111) face of its parent bcc"], "other_endings": null, "bonding": "shortest distance across 2.75 Å (W–Te, the film's atom first); contacts within 1.17 times their covalent radii and 0.7 Å of both atoms' shortest: W–Te 6.4 per nm² at 2.75 Å, Ti–Te 19.1 per nm² at 2.92–2.93 Å", "structure": {"cell_A": [[4.26, 0.0, 0.0], [-2.13, 3.689, 0.0], [0.0, 0.0, 56.0]], "symbols": "Te Sb Te Ge Te Sb Te Te Sb Te Ge Te Sb Te Ti W W Ti Ti W W Ti Ti W W Ti Ti W W Ti", "substrate_atoms": 14, "positions_from_the_learned_potential_A": [[0.0, 2.46, 7.57], [2.14, 1.23, 9.27], [0.0, 0.0, 11.28], [-0.0, 2.46, 12.93], [2.13, 1.23, 14.62], [2.13, 3.69, 16.63], [-0.0, 2.46, 18.33], [2.13, 1.23, 21.29], [0.0, 0.0, 22.99], [0.0, 2.46, 25.0], [2.13, 1.23, 26.68], [2.13, 3.69, 28.43], [-0.0, 2.46, 30.29], [2.12, 1.23, 32.31], [-0.02, 2.46, 48.43], [4.24, 0.0, 47.37], [2.11, 1.23, 46.6], [-0.02, 2.47, 45.58], [4.24, 0.01, 44.6], [2.1, 1.24, 43.63], [-0.03, 2.47, 42.69], [4.23, 0.01, 41.72], [2.11, 1.24, 40.75], [-0.03, 2.47, 39.78], [4.23, 0.01, 38.83], [2.11, 1.24, 37.88], [-0.02, 2.47, 36.84], [4.24, 0.01, 35.92], [2.11, 1.24, 35.07], [-0.01, 2.46, 33.92]], "relaxed_positions_A": [[0.0, 2.46, 7.57], [2.14, 1.23, 9.27], [0.0, 0.0, 11.28], [0.0, 2.46, 12.93], [2.13, 1.23, 14.62], [2.13, 3.69, 16.63], [0.0, 2.46, 18.33], [2.13, 1.23, 21.29], [0.0, 0.0, 22.99], [0.0, 2.46, 25.0], [2.13, 1.23, 26.68], [2.14, 3.68, 28.4], [0.03, 2.44, 30.29], [2.16, 1.21, 32.35], [0.0, 2.45, 48.49], [4.26, -0.01, 47.43], [2.13, 1.22, 46.66], [-0.0, 2.46, 45.63], [4.26, -0.0, 44.66], [2.13, 1.23, 43.69], [-0.0, 2.46, 42.75], [4.26, -0.0, 41.78], [2.13, 1.23, 40.81], [-0.0, 2.46, 39.84], [4.26, -0.01, 38.89], [2.14, 1.22, 37.93], [-0.01, 2.46, 36.89], [4.25, -0.0, 35.94], [2.13, 1.22, 35.1], [0.02, 2.44, 33.93]], "largest_force_eV_per_A": 0.026}, "notes_on_the_results": {"warnings": ["Spin–orbit coupling may close or invert GeSb₂Te₄'s gap, so its edges may be out by a few tenths of an eV.", "The Fermi level has reached r²SCAN's own conduction band, whose carriers hold it back, so the barriers are less sure. The edges are read just behind the relaxed atoms.", "The comparison with measurements had no search of the whole zone, and took every spin–orbit shift from r²SCAN, so it doesn't test how the edges of GeSb₂Te₄ are found here."], "why_null": "Values of electron_barrier_eV, hole_barrier_eV, interface_dipole_eV and other_endings that aren't known to be sound are left out."}, "run_times": ["structure search with the learned potential PET-MAD and D3 (30 atoms): 60 s on 16 vCPUs (AMD EPYC).", "r²SCAN+rVV10 potentials and edges of a bulk crystal in our DFT code (7 atoms): 18 s on 16 vCPUs (Intel Xeon).", "HSE06 band edges of a bulk crystal in our DFT code (7 atoms): 31 s on 16 vCPUs (AMD EPYC).", "r²SCAN+rVV10 relaxation of a slab in our DFT code, 7 runs (14 to 30 atoms): 26 to 100 s each on 16 vCPUs (Intel Xeon).", "r²SCAN+rVV10 single point of a slab in our DFT code, 7 runs (14 to 30 atoms): 44 to 223 s each on 16 vCPUs (Intel Xeon).", "HSE06 band edges of GeSb₂Te₄, at listed points and over the zone, in our DFT code (7 atoms): 35 s on 16 vCPUs (Intel Xeon).", "HSE06 band edges of GeSb₂Te₄ over the zone, without and with spin–orbit coupling, each started from r²SCAN, in our DFT code (7 atoms): 131 s on 16 vCPUs (Intel Xeon)."]}